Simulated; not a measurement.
{"property": "nucleation of a metal on a surface: a small cluster, flat against heaped", "metal": "Ti", "atoms": 5, "substrate": "bare TiN(111), ending in Ti", "series": ["Ti clusters on bare TiN(111), ending in Ti, by the number of atoms", "Clusters of 5 atoms on bare TiN(111), ending in Ti, by the metal", "Clusters of 5 Ti atoms, by the substrate"], "slab": "The slab was cut from the bulk crystal, with 7 atomic layers, of which 4 are Ti. The lowest 3 are held at the bulk's places. A held layer of O covers its back. Its cell has 96 atoms. This slab's lowest state is magnetic in r²SCAN+rVV10, and more weakly so in RPBE, which wasn't checked against a measurement.", "method": "Plane-wave PAW DFT, with a dipole correction, a 3×3 k-mesh and 0.15 eV of Gaussian smearing, from which the energies are extrapolated to none. PBEsol (cutoff 510 eV) chose the structures. r²SCAN+rVV10 (570 eV) and RPBE (510 eV) relaxed those again wherever they give a value, with no wider search. All are on r²SCAN+rVV10's lattice. In the DFT code each final energy had a search for lower electronic states with collinear spins, which doesn't try every magnetic order. There is no spin–orbit, zero-point or thermal term, and no vibrations were calculated. The free atom is in each method's lowest state, which needn't be the real atom's.", "search": "The learned potentials PET-MAD-S v1.6.0 and PET-OMat-S v1.0.0 (with D3) and a third one relaxed 470 random, grown and altered starts, and any that split or came within 4.3 Å of its periodic image was dropped. PBEsol at 450 eV on a 2×2 k-mesh shifted off Γ began to relax 18 of their low structures, and went on with 8, of which 3 had the full settings. A potential also chose some of the relaxations' steps, but every structure here ends on DFT's own forces (at most 0.06 eV/Å, or 0.08 in the other relaxed methods).", "definitions": "A cluster is heaped if an atom sits on top of others, or stands over 1.2 Å above one and clearly further from the slab, so an upright one counts. Any other is called flat, and can be tilted, puckered or even three-dimensional. Either may be a saddle. One under which a bond of the slab has parted counts apart, as reacted. Reactions, alloying and defects weren't searched for. But for their difference, the energies are of the lower of flat and heaped, and a positive binding is a gain.", "known_errors": "This method missed our own marks against measurements. In r²SCAN+rVV10, dimers' binding on metals had a median error of 47% (0.09 eV; always guessing the measured median gives 34%), too strong in 6 of 14, with the right sign in 10 of 11 changes over 0.1 eV. Lone atoms' binding, nearly all on metals, had a median error of 26% (0.53 eV; always guessing the measured median gives 15%), too strong in 21 of 26, with the right sign in 48 of 62 changes over 0.1 eV. Whether the flat cluster of six is the lower gave the observed wetting in 50 of 59 pairs, and wrongly said 'wets' in 9 and 'does not wet' in 0, while guessing that metals alone are wetted gets 50. No nitride, silica or passivated face was among these. A search of twice the effort from another seed, on 25 random pairs of this sort, ended over 0.1 eV lower for 8 of 129 structures and as much higher for 1 (by at most 1.2 eV, or 11% of that one's binding against free atoms). It found 6 forms that the first hadn't, and missed 3. With a denser mesh (and a metal one layer thicker) or a wider sheet, the binding per atom of 12 clusters of four against free atoms moved by at most 0.09 eV (2%). Heaped less flat moved by at most 0.11 eV (10% of its mean size), but for one case whose new search missed the lowest heap, by 2.0 eV.", "doubts": ["Some of these results are doubtful; see the notes after them."], "energies_eV": {"heaped less flat, for the whole cluster (positive if flat is lower)": {"PBEsol": 1.35, "RPBE": 1.39}, "binding per atom, against lone adatoms": {"PBEsol": 0.53, "r²SCAN+rVV10": 0.21, "RPBE": 0.37}, "binding of the last atom, against a lone adatom": {"PBEsol": 0.63, "r²SCAN+rVV10": 0.36, "RPBE": 0.51}, "energy per atom over the bulk metal": {"PBEsol": 0.35, "r²SCAN+rVV10": 0.25, "RPBE": 0.25}, "binding per atom, against free atoms": {"PBEsol": 5.47, "r²SCAN+rVV10": 4.62, "RPBE": 4.56}, "binding against two clusters, of 3 and 2 atoms": {"PBEsol": 0.95, "r²SCAN+rVV10": 0.87, "RPBE": 0.93}}, "agreement_on_the_sign": {"heaped less flat, for the whole cluster (positive if flat is lower)": "all 2 methods agree", "binding per atom, against lone adatoms": "all 3 methods agree"}, "changes_of_form": ["In r²SCAN+rVV10 the heaped cluster became flat."], "structures_in_PBEsol": {"surface_cell_ang": [[10.35, 0.0], [-5.17, 8.96]], "flat": {"shape": "planar", "raised_atoms": 0, "distances_between_neighbours_ang": [2.7, 2.7, 2.73, 2.74, 2.74, 2.85, 2.85], "each_atom's_nearest_in_the_slab_ang": ["Ti 2.73, Ti 2.75, Ti 2.86", "Ti 2.73, Ti 2.74, Ti 2.86", "Ti 2.82, Ti 2.82, Ti 2.89", "Ti 2.66, Ti 2.74, Ti 2.81", "Ti 2.66, Ti 2.74, Ti 2.82"], "heights_over_the_clean_slab's_highest_atom_but_H_ang": [2.22, 2.22, 2.3, 2.16, 2.16], "largest_move_of_a_slab_atom_but_H_ang": 0.09, "atoms'_Hirshfeld_moments_muB": [-0.1, -0.1, 0.0, 1.0, 1.0], "moment_of_the_cell_muB": 2.2, "work_function_eV": 3.25, "binding_within_the_cluster_lifted_off_and_frozen_eV": 11.55, "binding_of_that_frozen_cluster_to_the_slab_eV": 15.82, "distance_to_its_periodic_image_ang": 5.5, "atoms_from_its_middle_ang": ["Ti -1.88 -0.52 0.01", "Ti 0.49 -1.88 0.01", "Ti 0.47 0.81 0.09", "Ti -2.00 2.22 -0.05", "Ti 2.92 -0.63 -0.05"], "nearest_slab_atoms_ang": ["Ti 1.37 -0.55 -2.21", "Ti -1.17 0.91 -2.21", "Ti 3.94 -2.00 -2.19", "Ti -3.70 2.41 -2.19", "Ti -1.16 -2.01 -2.18", "Ti -1.19 3.86 -2.19", "Ti 3.93 0.90 -2.19", "Ti -3.73 -0.53 -2.18", "Ti 1.41 -3.49 -2.17", "Ti 1.37 2.37 -2.17"]}, "heaped": {"shape": "three-dimensional", "raised_atoms": 1, "distances_between_neighbours_ang": [2.31, 2.4, 2.53, 2.53, 2.64, 2.98, 3.0, 3.39], "each_atom's_nearest_in_the_slab_ang": ["Ti 2.41", "Ti 2.58, Ti 2.73, Ti 2.94", "Ti 2.37", "Ti 3.13", "Ti 2.55, Ti 2.76"], "heights_over_the_clean_slab's_highest_atom_but_H_ang": [2.12, 2.17, 2.11, 3.3, 2.18], "largest_move_of_a_slab_atom_but_H_ang": 0.19, "bader_charge_e": -0.39, "atoms'_Hirshfeld_moments_muB": [0.0, 0.0, 0.0, 0.0, 0.0], "moment_of_the_cell_muB": 0.0, "work_function_eV": 3.47, "binding_within_the_cluster_lifted_off_and_frozen_eV": 12.87, "binding_of_that_frozen_cluster_to_the_slab_eV": 13.15, "distance_to_its_periodic_image_ang": 6.3, "atoms_from_its_middle_ang": ["Ti -1.69 -1.47 -0.25", "Ti -1.34 1.50 -0.21", "Ti 1.70 -1.36 -0.27", "Ti 0.04 -0.28 0.93", "Ti 1.29 1.61 -0.20"], "nearest_slab_atoms_ang": ["Ti 2.47 -1.82 -2.46", "Ti -2.64 -1.81 -2.44", "Ti 2.47 1.14 -2.41", "Ti -2.64 1.14 -2.40", "Ti -0.10 2.60 -2.37", "Ti -0.11 -0.27 -2.20", "Ti -0.10 -3.23 -2.33", "N 0.77 1.15 -3.52"]}}, "lone_adatom": {"binding_against_the_free_atom_eV": {"PBEsol": 4.95, "r²SCAN+rVV10": 4.42, "RPBE": 4.2}, "in_PBEsol": {"each_atom's_nearest_in_the_slab_ang": ["Ti 2.65, Ti 2.65, Ti 2.66"], "heights_over_the_clean_slab's_highest_atom_but_H_ang": [2.03], "largest_move_of_a_slab_atom_but_H_ang": 0.06, "bader_charge_e": -0.03, "atoms'_Hirshfeld_moments_muB": [1.6], "moment_of_the_cell_muB": -2.8, "work_function_eV": 3.92}}, "free_atom's_unpaired_electrons": {"PBEsol": 4.0, "r²SCAN+rVV10": 4.0, "RPBE": 3.7}, "bulk_metal_cohesive_energy_eV": {"PBEsol": 5.82, "r²SCAN+rVV10": 4.88, "RPBE": 4.81}, "clean_slab_in_PBEsol": {"work_function_eV": 4.6}, "other_runs": "Those of the lone adatom, the clean slab and the other references are in this pair's record of two atoms, and each smaller cluster's in its own.", "notes_on_the_results": {"doubts": ["Under the flat cluster of 4, the slab's own moment changed by -7 μB in PBEsol.", "Under the heaped cluster of 4, the slab's own moment changed by -7 μB in PBEsol.", "Under the heaped cluster, the slab's own moment changed by -7 μB in PBEsol.", "The program questioned the state or energy of the lone adatom in RPBE (unconfirmed_state).", "The clean slab is magnetic in PBEsol, r²SCAN+rVV10 and RPBE, which may be an artefact, and the energies there include whatever of that magnetism the metal quenches."]}, "run_times": ["relaxations with a learned potential, and not DFT, 5 runs (101 atoms): 1 to 25 s each on one shared H100.", "search for a cluster's structures on the learned potential PET-MAD-S v1.6.0 (101 atoms): 417 s on 8 vCPUs (Intel Xeon).", "search for a cluster's structures on the learned potential PET-OMat-S v1.0.0 (101 atoms): 499 s on 8 vCPUs (Intel Xeon).", "PBEsol points of a first look at a cluster, in the DFT code, 6 runs (101 atoms): 155 to 440 s each on 16 vCPUs (AMD EPYC, Intel Xeon).", "PBEsol points of a first look at a cluster (first steps chosen on PET-MAD-S v1.6.0, corrected to them), in the DFT code, 5 runs (101 atoms): 195 to 579 s each on 16 vCPUs (AMD EPYC, Intel Xeon).", "PBEsol points of a first look at a cluster (first steps chosen on PET-OMat-S v1.0.0, corrected to them), in the DFT code, 7 runs (101 atoms): 180 to 906 s each on 16 vCPUs (AMD EPYC, Intel Xeon).", "PBEsol points that relax a cluster, in the DFT code, 2 runs (101 atoms): 130 to 587 s each on 16 vCPUs (Intel Xeon).", "PBEsol points that relax a cluster (first steps chosen on PET-OMat-S v1.0.0, corrected to them), in the DFT code, 3 runs (101 atoms): 209 to 454 s each on 16 vCPUs (AMD EPYC, Intel Xeon).", "PBEsol points that relax a cluster (first steps chosen on PET-MAD-S v1.6.0, corrected to them), in the DFT code (101 atoms): 284 s on 16 vCPUs (Intel Xeon).", "PBEsol points that relax a cluster, with the search for lower states, in the DFT code (101 atoms): 572 s on 32 vCPUs (AMD EPYC).", "PBEsol points that relax a cluster, with the search for lower states (first steps chosen on PET-OMat-S v1.0.0, corrected to them), in the DFT code, 2 runs (101 atoms): 748 to 1,031 s each on 32 vCPUs (AMD EPYC, Intel Xeon).", "r²SCAN+rVV10 points that relax a cluster, with the search for lower states, in the DFT code, 2 runs (101 atoms): 3,386 to 4,219 s each on 32 vCPUs (AMD EPYC, AMD EPYC 9755).", "RPBE points that relax a cluster, with the search for lower states, in the DFT code, 2 runs (101 atoms): 614 to 700 s each on 32 vCPUs (AMD EPYC).", "PBEsol single points of a cluster lifted off its slab, with the search for lower states, in the DFT code, 2 runs (5 atoms): 315 to 337 s each on 8 vCPUs (Intel Xeon).", "r²SCAN+rVV10 points that relax a cluster, with the search for lower states (first steps chosen on PET-OMat-S v1.0.0, corrected to them), in the DFT code (101 atoms): 2,390 s on 32 vCPUs (AMD EPYC).", "RPBE points that relax a cluster, with the search for lower states (first steps chosen on PET-OMat-S v1.0.0, corrected to them), in the DFT code (101 atoms): 1,773 s on 32 vCPUs (AMD EPYC)."]}